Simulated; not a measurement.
{"formula": "HfTaMn4", "space_group": "P-3m1", "property": "magnetocrystalline anisotropy and orbital moments", "method": {"name": "r²SCAN with spin–orbit coupling, in the projected form, by second variation, summed by tetrahedra, without the spins' canting", "program": "dft", "known_error": "On 20 ferromagnetic metals in our tests, given their measured structures and orders, it had the measured easy direction for 16 and the anisotropy constant within a factor of two for 10, but another order can reverse its sign. r²SCAN has no unique form for spins that can tilt. On 60 random magnets with small cells, in the DFT code but with smearing, older PAW data and coarser k-meshes, the spin–orbit part in its multicollinear form, which we trust less, differed from the projected form's by a median of 21%, and had the other sign for 6."}, "notes": ["With so heavy an element, second variation can be a third off a self-consistent result.", "The anisotropy is for 0 K, and includes the dipolar energy. We haven't tested the orbital moments against measurements.", "The remaining notes are on the crystal's structure and ground state.", "A non-collinear magnetic order, of which none was calculated, may be lower.", "r²SCAN can give a metal moments that are too large, or that the real one lacks, and can choose the wrong order.", "r²SCAN's large moments on Mn made several metals' volumes over 5% too large in our tests."], "caution": "The crystal's structure or ground state is in some doubt; see the notes after the results.", "structure": {"cell": {"a": 5.056, "c": 8.13}, "sites": [["Hf", "2d", "1/3", "2/3", 0.0716], ["Ta", "2d", "1/3", "2/3", 0.4356], ["Mn", "1a", 0, 0, 0], ["Mn", "1b", 0, 0, 0.5], ["Mn", "6i", 0.1713, 0.8287, 0.7451]], "relaxed_in": "r²SCAN", "starting_structure": "a guess, made by putting other elements into another crystal's structure, and relaxing or resizing it with learned potentials"}, "values": {"anisotropy_constant_MJ_per_m3": 2.35, "anisotropy_energy_meV_per_magnetic_atom": 0.33, "easy_axis": "[0.50 1 −0.40]", "hard_axis": "a", "direction_is_clear_of_the_k_point_error": true, "orbital_moments_μB": {"spins along [0.50 1 −0.40]": {"Hf": -0.014, "Ta": 0.01, "Mn1": -0.019, "Mn2": -0.004, "Mn3": -0.009}, "spins along [0.50 1 0.73]": {"Hf": -0.007, "Ta": 0.005, "Mn1": -0.018, "Mn2": -0.003, "Mn3": -0.008}}}, "ground_state": {"method": "r²SCAN", "program": "dft", "energy_above_hull_meV_per_atom": 7, "magnetic_order": "antiferromagnetic"}, "notes_on_the_results": {"notes": ["In the calculated order, spins are opposed in 2/3 of the Mn3–Mn3 pairs at 2.46 Å and in all of the Mn2–Mn3 pairs at 2.49 Å. An element's sites are numbered as they come in the structure. The real crystal's pattern can be another.", "Spin–orbit coupling is added to the collinear state by second variation. In r²SCAN the spin moments within atomic spheres are Hf ±0.17; Ta ±0.11; Mn1 ±3.03; Mn2 ±2.77; Mn3 ±2.95 and ±2.88 μB.", "The easiest direction is [0.50 1 −0.40]. Spins along [0.50 1 0.73] cost 0.329 meV per magnetic atom more, and along a, the hardest, 0.468. The barrier between the first two is K = 2.35 MJ/m³, to within about 0.09 from the k-points and how they are summed. The order has less symmetry than the crystal, and this is for the domain whose spins are reversed by the shortest step along [110] and kept by that along a.", "In meV per magnetic atom, the energy along [0.50 1 0.73] less that along [0.50 1 −0.40] is made of +0.302 from spin–orbit coupling in second variation with smearing, +0.015 from removing the smearing and +0.012 from the dipolar fields between the atoms (without a sample's shape). Half the change in each element's spin–orbit energy is Hf +0.136, Ta +0.150, Mn +0.044. That splits what two elements cause together equally between them, and would add up to the first part if second order were exact.", "Orbital moments are means over a site's atoms, projected on orthogonalised (Löwdin) atomic orbitals, in second variation, and positive where parallel to the atom's spin.", "The dipolar part is summed over the spin density of the run without spin–orbit coupling. It leaves out each atom's field on itself, taking an atom to be all the points that lie nearest to it.", "In its projected form, r²SCAN sees the spin density only along the direction that is being tested, so a tilt of the spins away from that direction has no exchange field. Symmetry lets the spins cant when they lie along some of these directions. The projected form leaves out the energy of that canting, which can exceed the whole anisotropy, and reverse its sign.", "The finest k-mesh has 1,024 points. The directions' energies are summed on it by tetrahedra, which have no smearing but converge more slowly with the k-mesh. The density, the spin and orbital moments and the elements' shares have a Gaussian smearing of 0.1 eV. The PAW data and the cutoff, of 528 eV, are the defaults of the DFT code.", "The remaining notes are on the crystal's structure and ground state.", "In its magnetic order, a distortion strains the crystal by up to 1.3% and shifts atoms by up to 0.08 Å, which is averaged out in the structure that is given."]}, "run_times": {"this_property": ["r²SCAN single point (24 atoms, 128 k-points, spin-polarised): 74 s on 16 vCPUs (Intel Xeon).", "NumPy and SciPy, dipolar sum over the spin density: 8 s on 16 vCPUs (Intel Xeon).", "r²SCAN single point with force-theorem magnetic anisotropy, continued from the converged state (24 atoms, 128 k-points, 1,024-point k-mesh for the non-self-consistent bands, spin-polarised): 23 min on 16 vCPUs (Intel Xeon).", "Together these used 6.5 vCPU-hours."]}}